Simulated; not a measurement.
{"series": "Thermal ALD on C49-TiSi₂(021) with SiHCl3 and then H2", "what_changes": "the metal's precursor", "about": "These values are gathered from the members' own records, and the series may have further members that aren't given here. A pair of members is compared in the methods that have both. The methods disagree on it if two put it in opposite orders, each by more than any stated margin, and it's otherwise too close to tell if one is within that margin. Signs are counted likewise. A percentage is null where the mean size is within the margin. Agreement between methods doesn't show that they're right.", "quantities": [{"quantity": "the lowest temperature at which the precursor by itself goes on depositing its metal, or a carbide, nitride, oxide or phosphide of it, in K", "methods_and_checks": ["Our own mean-field simulations of thermal ALD on one face of the film, every 25 °C from 50 to 650 °C, with rate constants from plane-wave DFT: rev-vdW-DF2's structures and vibrations, and each functional's single points. Doses are 10 Pa of the precursor for 2 s and 100 Pa of each co-reactant for 10 s. optB88-vdW is close kin to rev-vdW-DF2, and RPBE has no dispersion, which can give a molecule a false barrier to landing. The model has only the film's own surface and buries free carbon only where a quantity says so, so it can miss the decomposition that ends a real window. It assumes that by-products never return, so that an uphill cycle can run, that a dose of Si or B limits itself, and that just one layer of a compound film can react in a cycle, and mixes freely. It also assumes that H and a co-reactant's own species don't crowd the precursor's, though in DFT's layers they do. Many windows rest on that, so a note gives rev-vdW-DF2's value with shared crowding where it differs. Each cycle has its own list of steps, whose choice can change a carbon-bearing precursor's growth hundreds of times, and decide whether there is any. A full layer can jam, since a step's products need their whole size in it, which can give a false lack of growth. Growth can be very sensitive to those sizes: making one residue 7% smaller cut one cycle's a hundredfold, and giving fragments that differ only in H their own sizes, in place of one, moved some onsets by over 200 K, in several functionals alike. Growth counts as the film's where it's near its composition, the precursor doesn't go on depositing with its residues, and no one foreign solid stays favoured, with over one atom a nm² of its foreign elements on the face, through all the doses (in unlimited growth, the precursor's) of the last cycle, or of most of the last ones where they swing. One usually is after some dose, so a real film may be impure. Growth doesn't count as self-limited where a longer dose of the precursor, or of a co-reactant with Al or Zn, was found to raise the deposit steeply, to several layers. All four functionals put every checked deposition from a halide, a carbonyl or RuO4 too far uphill, by about half of its enthalpy's mean size, so a lack of growth, or etching, may be false even where they agree. This model missed our pass mark against published processes (70% of each outcome right, and temperatures within 50 K, better than guessing their median and 75% in order). So did an earlier version, whose cases guided its changes. It ran at its own doses, on flat faces, and is fitted to no case, but wasn't built blind to any. Growth counted, self-limited or not, at any temperature that the paper tried, unless one foreign solid stayed favoured. The figures are rev-vdW-DF2's. Its new cases are too few for a pass. Of 6 processes that grew the metal, it grew it in 3, but all of those are just old cases with one more dose. In 6 that grew an oxide or a nitride, it grew no metal, but nothing else either. For 7 precursors, its temperatures of decomposition were a mean 219 K from the published ones (42% of the absolute temperature; +162 K with its sign), or 120 K (23%; +40 K) if their carbon can become graphite, against 85 K for guessing their median. Many of the published ones are only upper bounds, and one is disputed. On the old cases, which are no test of the changes, it grew the metal in 19 of the 24 that did (RPBE in 4, and rev-vdW-DF2 in 2 if every adsorbate crowds every other), and wrongly in 3 of the 11 that didn't. It was off by 78 K (16%; +58 K) in 18 lowest reported temperatures of growth, against 47 K for guessing, and by 267 K (50%; +255 K) in 8 of decomposition, or 126 K (24%; +37 K) with graphite, against 86 K. Temperatures outside 50 to 650 °C count as those ends, and without graphite 9 of the 15 precursors didn't decompose below 650 °C. Most of the processes that grew the metal burn the ligands of Ru, Rh or Ir, and none confirms the model's growth from a chloride, or of a silicide or an aluminide. The model also missed our pass mark on published processes for Co, Cu, Ni, Pt, W and four nitrides, with no silicide or aluminide among them. They were listed beforehand, but the model was then changed after runs on closely related cycles, and a few weren't calculated. In rev-vdW-DF2 it grew the metal in 13 of 15 that did (7 if every adsorbate crowds every other, and 4 in RPBE), though two of those were only a Cu precursor's own decomposition. The count stayed at 13 until more of nitrogen's steps were added, which made it 14, but that came after these results had been seen, so the gain is no test. It grew the metal in just 2 of 12 more that had been set aside as poorer tests. It grew a conducting nitride in 2 of 10 that did, and only from 450 °C. Of 28 that gave an oxide, another nitride or nothing, it wrongly grew the conductor in 11 (4 with that crowding), and nothing in 14. With O₂ or O₃ as the only co-reactant, all 12 processes of Co, Cu, Ni and W really gave oxides, but it gave the metal in 7. It was off by a mean 122 K (23% of the absolute temperature; +89 K with its sign) in 11 lowest reported temperatures of growth, most of all on the nitrides, against 79 K for guessing their median. In 11 temperatures of decomposition, many only bounds and none on Cu or Ni, it was off by 264 K (51%; +264 K), or 135 K (26%; +84 K) with graphite, against 66 K. Those figures count as 650 °C the 2 that didn't grow below that, and the 7 that didn't decompose (1 with graphite)."], "members": [{"member": "Ti(C6H6)2", "note": "No temperature can be given in r²SCAN+rVV10 and RPBE. With shared crowding, 823 K. Any metal from the precursor by itself grows at this compound face's rates, though it would soon cover the face, so such growth may be false. The precursor's carbon has no sink in the model's main runs, so any that stays shuts the face, and limits the growth by assumption. A lack of deposition by the precursor alone, or a window's upper end, is therefore no sign that it's stable. In the other limit, if its carbon can also become graphite with no barrier, which may be too easy, the precursor alone first goes on depositing at 400 °C in rev-vdW-DF2. Only bare C atoms and chains become graphite, so any other fragments can jam the face, and delay that by over 100 K.", "rev-vdW-DF2": 898.0, "optB88-vdW": 798.0}, {"member": "Ti(CH3)2Cp2", "note": "No temperature can be given in rev-vdW-DF2, r²SCAN+rVV10, optB88-vdW and RPBE. The precursor's carbon has no sink in the model's main runs, so any that stays shuts the face, and limits the growth by assumption. A lack of deposition by the precursor alone, or a window's upper end, is therefore no sign that it's stable. In the other limit, if its carbon can also become graphite with no barrier, which may be too easy, the precursor alone first goes on depositing at 500 °C in rev-vdW-DF2. Only bare C atoms and chains become graphite, so any other fragments can jam the face, and delay that by over 100 K."}, {"member": "Ti(CH3)Cl3", "note": "No temperature can be given in rev-vdW-DF2, r²SCAN+rVV10, optB88-vdW and RPBE. With shared crowding, 598 K. The precursor's carbon has no sink in the model's main runs, so any that stays shuts the face, and limits the growth by assumption. A lack of deposition by the precursor alone, or a window's upper end, is therefore no sign that it's stable. In the other limit, if its carbon can also become graphite with no barrier, which may be too easy, the precursor alone first goes on depositing at 200 °C in rev-vdW-DF2. Only bare C atoms and chains become graphite, so any other fragments can jam the face, and delay that by over 100 K. In optB88-vdW the equations couldn't be integrated at some temperatures up to 400 °C, which count as giving no growth. Near or below the simulated amounts of Cl*, DFT's layers rebuild the face or react, so their saturation is unsure, and a real face may go on reacting."}, {"member": "Ti(CH3CH(CH3)O)4", "note": "No temperature can be given in RPBE. With shared crowding, 648 K. Any metal from the precursor by itself grows at this compound face's rates, though it would soon cover the face, so such growth may be false. The precursor's carbon has no sink in the model's main runs, so any that stays shuts the face, and limits the growth by assumption. A lack of deposition by the precursor alone, or a window's upper end, is therefore no sign that it's stable. In the other limit, if its carbon can also become graphite with no barrier, which may be too easy, the precursor alone first goes on depositing at 200 °C in rev-vdW-DF2. Only bare C atoms and chains become graphite, so any other fragments can jam the face, and delay that by over 100 K.", "rev-vdW-DF2": 598.0, "r²SCAN+rVV10": 648.0, "optB88-vdW": 698.0}, {"member": "Ti(N(CH3)2)2Cl2", "note": "No temperature can be given in RPBE. With shared crowding, 798 K. Any metal from the precursor by itself grows at this compound face's rates, though it would soon cover the face, so such growth may be false. The precursor's carbon has no sink in the model's main runs, so any that stays shuts the face, and limits the growth by assumption. A lack of deposition by the precursor alone, or a window's upper end, is therefore no sign that it's stable. In the other limit, if its carbon can also become graphite with no barrier, which may be too easy, the precursor alone first goes on depositing at 175 °C in rev-vdW-DF2. Only bare C atoms and chains become graphite, so any other fragments can jam the face, and delay that by over 100 K.", "rev-vdW-DF2": 548.0, "r²SCAN+rVV10": 598.0, "optB88-vdW": 548.0}, {"member": "Ti(N(CH3)2)3Cp", "note": "No temperature can be given in rev-vdW-DF2, r²SCAN+rVV10, optB88-vdW and RPBE. The precursor's carbon has no sink in the model's main runs, so any that stays shuts the face, and limits the growth by assumption. A lack of deposition by the precursor alone, or a window's upper end, is therefore no sign that it's stable. In the other limit, if its carbon can also become graphite with no barrier, which may be too easy, the precursor alone first goes on depositing at 575 °C in rev-vdW-DF2. Only bare C atoms and chains become graphite, so any other fragments can jam the face, and delay that by over 100 K."}, {"member": "Ti(N(CH3)2)4", "note": "No temperature can be given in rev-vdW-DF2, r²SCAN+rVV10, optB88-vdW and RPBE. The precursor's carbon has no sink in the model's main runs, so any that stays shuts the face, and limits the growth by assumption. A lack of deposition by the precursor alone, or a window's upper end, is therefore no sign that it's stable. In the other limit, if its carbon can also become graphite with no barrier, which may be too easy, the precursor alone first goes on depositing at 600 °C in rev-vdW-DF2. Only bare C atoms and chains become graphite, so any other fragments can jam the face, and delay that by over 100 K."}, {"member": "TiBr4", "note": "None up to 923 K in rev-vdW-DF2, r²SCAN+rVV10, optB88-vdW and RPBE."}, {"member": "TiCl4", "note": "None up to 923 K in rev-vdW-DF2, r²SCAN+rVV10, optB88-vdW and RPBE. Near or below the simulated amounts of Cl*, DFT's layers rebuild the face or react, so their saturation is unsure, and a real face may go on reacting."}, {"member": "TiCpCl3", "note": "No temperature can be given in rev-vdW-DF2, r²SCAN+rVV10, optB88-vdW and RPBE. The precursor's carbon has no sink in the model's main runs, so any that stays shuts the face, and limits the growth by assumption. A lack of deposition by the precursor alone, or a window's upper end, is therefore no sign that it's stable. In the other limit, if its carbon can also become graphite with no barrier, which may be too easy, the precursor alone first goes on depositing at 475 °C in rev-vdW-DF2. Only bare C atoms and chains become graphite, so any other fragments can jam the face, and delay that by over 100 K. Near or below the simulated amounts of Cl*, DFT's layers rebuild the face or react, so their saturation is unsure, and a real face may go on reacting."}, {"member": "TiF4", "note": "None up to 923 K in rev-vdW-DF2, r²SCAN+rVV10, optB88-vdW and RPBE. TiF3 leaves as fast as its vapour pressure in the model allows at 375 to 400 °C in r²SCAN+rVV10; 325 to 350 °C in optB88-vdW. That rate is an upper bound, and the pressure can be several powers of ten off, so any etching, onset or end of growth there is unsure."}, {"member": "TiI4", "note": "None up to 923 K in rev-vdW-DF2, r²SCAN+rVV10, optB88-vdW and RPBE."}], "agreement": {"all methods": {"on_each_member's_sign": {"agree": 3, "disagree": 0}, "on_each_pair's_order": {"agree": 3, "disagree": 0}}, "optB88-vdW against rev-vdW-DF2": {"on_each_member's_sign": {"agree": 3, "disagree": 0}, "on_each_pair's_order": {"agree": 3, "disagree": 0}, "mean_difference": 0.0, "mean_absolute_difference_as_percent_of_the_mean_size": 9.8, "mean_absolute_difference_in_changes_between_members_as_percent_of_their_mean_size": 57.1}, "r²SCAN+rVV10 against rev-vdW-DF2": {"on_each_member's_sign": {"agree": 2, "disagree": 0}, "on_each_pair's_order": {"agree": 1, "disagree": 0}, "mean_difference": 50.0, "mean_absolute_difference_as_percent_of_the_mean_size": 8.7, "mean_absolute_difference_in_changes_between_members_as_percent_of_their_mean_size": 0.0}}}, {"quantity": "the lowest temperature at which one dose of the precursor by itself leaves a C atom a nm² in broken ligands, in K", "methods_and_checks": ["Our own mean-field simulations of thermal ALD on one face of the film, every 25 °C from 50 to 650 °C, with rate constants from plane-wave DFT: rev-vdW-DF2's structures and vibrations, and each functional's single points. Doses are 10 Pa of the precursor for 2 s and 100 Pa of each co-reactant for 10 s. optB88-vdW is close kin to rev-vdW-DF2, and RPBE has no dispersion, which can give a molecule a false barrier to landing. The model has only the film's own surface and buries free carbon only where a quantity says so, so it can miss the decomposition that ends a real window. It assumes that by-products never return, so that an uphill cycle can run, that a dose of Si or B limits itself, and that just one layer of a compound film can react in a cycle, and mixes freely. It also assumes that H and a co-reactant's own species don't crowd the precursor's, though in DFT's layers they do. Many windows rest on that, so a note gives rev-vdW-DF2's value with shared crowding where it differs. Each cycle has its own list of steps, whose choice can change a carbon-bearing precursor's growth hundreds of times, and decide whether there is any. A full layer can jam, since a step's products need their whole size in it, which can give a false lack of growth. Growth can be very sensitive to those sizes: making one residue 7% smaller cut one cycle's a hundredfold, and giving fragments that differ only in H their own sizes, in place of one, moved some onsets by over 200 K, in several functionals alike. Growth counts as the film's where it's near its composition, the precursor doesn't go on depositing with its residues, and no one foreign solid stays favoured, with over one atom a nm² of its foreign elements on the face, through all the doses (in unlimited growth, the precursor's) of the last cycle, or of most of the last ones where they swing. One usually is after some dose, so a real film may be impure. Growth doesn't count as self-limited where a longer dose of the precursor, or of a co-reactant with Al or Zn, was found to raise the deposit steeply, to several layers. All four functionals put every checked deposition from a halide, a carbonyl or RuO4 too far uphill, by about half of its enthalpy's mean size, so a lack of growth, or etching, may be false even where they agree. This model missed our pass mark against published processes (70% of each outcome right, and temperatures within 50 K, better than guessing their median and 75% in order). So did an earlier version, whose cases guided its changes. It ran at its own doses, on flat faces, and is fitted to no case, but wasn't built blind to any. Growth counted, self-limited or not, at any temperature that the paper tried, unless one foreign solid stayed favoured. The figures are rev-vdW-DF2's. Its new cases are too few for a pass. Of 6 processes that grew the metal, it grew it in 3, but all of those are just old cases with one more dose. In 6 that grew an oxide or a nitride, it grew no metal, but nothing else either. For 7 precursors, its temperatures of decomposition were a mean 219 K from the published ones (42% of the absolute temperature; +162 K with its sign), or 120 K (23%; +40 K) if their carbon can become graphite, against 85 K for guessing their median. Many of the published ones are only upper bounds, and one is disputed. On the old cases, which are no test of the changes, it grew the metal in 19 of the 24 that did (RPBE in 4, and rev-vdW-DF2 in 2 if every adsorbate crowds every other), and wrongly in 3 of the 11 that didn't. It was off by 78 K (16%; +58 K) in 18 lowest reported temperatures of growth, against 47 K for guessing, and by 267 K (50%; +255 K) in 8 of decomposition, or 126 K (24%; +37 K) with graphite, against 86 K. Temperatures outside 50 to 650 °C count as those ends, and without graphite 9 of the 15 precursors didn't decompose below 650 °C. Most of the processes that grew the metal burn the ligands of Ru, Rh or Ir, and none confirms the model's growth from a chloride, or of a silicide or an aluminide. The model also missed our pass mark on published processes for Co, Cu, Ni, Pt, W and four nitrides, with no silicide or aluminide among them. They were listed beforehand, but the model was then changed after runs on closely related cycles, and a few weren't calculated. In rev-vdW-DF2 it grew the metal in 13 of 15 that did (7 if every adsorbate crowds every other, and 4 in RPBE), though two of those were only a Cu precursor's own decomposition. The count stayed at 13 until more of nitrogen's steps were added, which made it 14, but that came after these results had been seen, so the gain is no test. It grew the metal in just 2 of 12 more that had been set aside as poorer tests. It grew a conducting nitride in 2 of 10 that did, and only from 450 °C. Of 28 that gave an oxide, another nitride or nothing, it wrongly grew the conductor in 11 (4 with that crowding), and nothing in 14. With O₂ or O₃ as the only co-reactant, all 12 processes of Co, Cu, Ni and W really gave oxides, but it gave the metal in 7. It was off by a mean 122 K (23% of the absolute temperature; +89 K with its sign) in 11 lowest reported temperatures of growth, most of all on the nitrides, against 79 K for guessing their median. In 11 temperatures of decomposition, many only bounds and none on Cu or Ni, it was off by 264 K (51%; +264 K), or 135 K (26%; +84 K) with graphite, against 66 K. Those figures count as 650 °C the 2 that didn't grow below that, and the 7 that didn't decompose (1 with graphite)."], "members": [{"member": "Ti(C6H6)2", "note": "None up to 923 K in RPBE. With shared crowding, 648 K. Any metal from the precursor by itself grows at this compound face's rates, though it would soon cover the face, so such growth may be false. The precursor's carbon has no sink in the model's main runs, so any that stays shuts the face, and limits the growth by assumption. A lack of deposition by the precursor alone, or a window's upper end, is therefore no sign that it's stable. In the other limit, if its carbon can also become graphite with no barrier, which may be too easy, the precursor alone first goes on depositing at 400 °C in rev-vdW-DF2. Only bare C atoms and chains become graphite, so any other fragments can jam the face, and delay that by over 100 K.", "rev-vdW-DF2": 623.0, "r²SCAN+rVV10": 673.0, "optB88-vdW": 673.0}, {"member": "Ti(CH3)2Cp2", "note": "None up to 923 K in RPBE. Perhaps lower in rev-vdW-DF2, r²SCAN+rVV10 and optB88-vdW. The precursor's carbon has no sink in the model's main runs, so any that stays shuts the face, and limits the growth by assumption. A lack of deposition by the precursor alone, or a window's upper end, is therefore no sign that it's stable. In the other limit, if its carbon can also become graphite with no barrier, which may be too easy, the precursor alone first goes on depositing at 500 °C in rev-vdW-DF2. Only bare C atoms and chains become graphite, so any other fragments can jam the face, and delay that by over 100 K.", "rev-vdW-DF2": 323.0, "r²SCAN+rVV10": 323.0, "optB88-vdW": 323.0}, {"member": "Ti(CH3)Cl3", "note": "None up to 923 K in RPBE. Perhaps lower in rev-vdW-DF2, r²SCAN+rVV10 and optB88-vdW. With shared crowding, 473 K. The precursor's carbon has no sink in the model's main runs, so any that stays shuts the face, and limits the growth by assumption. A lack of deposition by the precursor alone, or a window's upper end, is therefore no sign that it's stable. In the other limit, if its carbon can also become graphite with no barrier, which may be too easy, the precursor alone first goes on depositing at 200 °C in rev-vdW-DF2. Only bare C atoms and chains become graphite, so any other fragments can jam the face, and delay that by over 100 K. In optB88-vdW the equations couldn't be integrated at some temperatures up to 400 °C, which count as giving no growth. Near or below the simulated amounts of Cl*, DFT's layers rebuild the face or react, so their saturation is unsure, and a real face may go on reacting.", "rev-vdW-DF2": 323.0, "r²SCAN+rVV10": 323.0, "optB88-vdW": 323.0}, {"member": "Ti(CH3CH(CH3)O)4", "note": "None up to 923 K in RPBE. Any metal from the precursor by itself grows at this compound face's rates, though it would soon cover the face, so such growth may be false. The precursor's carbon has no sink in the model's main runs, so any that stays shuts the face, and limits the growth by assumption. A lack of deposition by the precursor alone, or a window's upper end, is therefore no sign that it's stable. In the other limit, if its carbon can also become graphite with no barrier, which may be too easy, the precursor alone first goes on depositing at 200 °C in rev-vdW-DF2. Only bare C atoms and chains become graphite, so any other fragments can jam the face, and delay that by over 100 K.", "rev-vdW-DF2": 398.0, "r²SCAN+rVV10": 448.0, "optB88-vdW": 448.0}, {"member": "Ti(N(CH3)2)2Cl2", "note": "None up to 923 K in RPBE. Perhaps lower in rev-vdW-DF2, r²SCAN+rVV10 and optB88-vdW. Any metal from the precursor by itself grows at this compound face's rates, though it would soon cover the face, so such growth may be false. The precursor's carbon has no sink in the model's main runs, so any that stays shuts the face, and limits the growth by assumption. A lack of deposition by the precursor alone, or a window's upper end, is therefore no sign that it's stable. In the other limit, if its carbon can also become graphite with no barrier, which may be too easy, the precursor alone first goes on depositing at 175 °C in rev-vdW-DF2. Only bare C atoms and chains become graphite, so any other fragments can jam the face, and delay that by over 100 K.", "rev-vdW-DF2": 323.0, "r²SCAN+rVV10": 323.0, "optB88-vdW": 323.0}, {"member": "Ti(N(CH3)2)3Cp", "note": "None up to 923 K in RPBE. Perhaps lower in rev-vdW-DF2, r²SCAN+rVV10 and optB88-vdW. With shared crowding, none. The precursor's carbon has no sink in the model's main runs, so any that stays shuts the face, and limits the growth by assumption. A lack of deposition by the precursor alone, or a window's upper end, is therefore no sign that it's stable. In the other limit, if its carbon can also become graphite with no barrier, which may be too easy, the precursor alone first goes on depositing at 575 °C in rev-vdW-DF2. Only bare C atoms and chains become graphite, so any other fragments can jam the face, and delay that by over 100 K.", "rev-vdW-DF2": 323.0, "r²SCAN+rVV10": 323.0, "optB88-vdW": 323.0}, {"member": "Ti(N(CH3)2)4", "note": "None up to 923 K in RPBE. Perhaps lower in rev-vdW-DF2, r²SCAN+rVV10 and optB88-vdW. The precursor's carbon has no sink in the model's main runs, so any that stays shuts the face, and limits the growth by assumption. A lack of deposition by the precursor alone, or a window's upper end, is therefore no sign that it's stable. In the other limit, if its carbon can also become graphite with no barrier, which may be too easy, the precursor alone first goes on depositing at 600 °C in rev-vdW-DF2. Only bare C atoms and chains become graphite, so any other fragments can jam the face, and delay that by over 100 K.", "rev-vdW-DF2": 323.0, "r²SCAN+rVV10": 323.0, "optB88-vdW": 323.0}, {"member": "TiCpCl3", "note": "None up to 923 K in RPBE. With shared crowding, 798 K. The precursor's carbon has no sink in the model's main runs, so any that stays shuts the face, and limits the growth by assumption. A lack of deposition by the precursor alone, or a window's upper end, is therefore no sign that it's stable. In the other limit, if its carbon can also become graphite with no barrier, which may be too easy, the precursor alone first goes on depositing at 475 °C in rev-vdW-DF2. Only bare C atoms and chains become graphite, so any other fragments can jam the face, and delay that by over 100 K. Near or below the simulated amounts of Cl*, DFT's layers rebuild the face or react, so their saturation is unsure, and a real face may go on reacting.", "rev-vdW-DF2": 598.0, "r²SCAN+rVV10": 598.0, "optB88-vdW": 573.0}], "agreement": {"all methods": {"on_each_member's_sign": {"agree": 8, "disagree": 0}, "on_each_pair's_order": {"agree": 17, "disagree": 0, "too_close_to_tell": 11}}, "r²SCAN+rVV10 against rev-vdW-DF2": {"on_each_member's_sign": {"agree": 8, "disagree": 0}, "on_each_pair's_order": {"agree": 17, "disagree": 0, "too_close_to_tell": 11}, "mean_difference": 12.5, "mean_absolute_difference_as_percent_of_the_mean_size": 3.1, "mean_absolute_difference_in_changes_between_members_as_percent_of_their_mean_size": 16.2}, "optB88-vdW against rev-vdW-DF2": {"on_each_member's_sign": {"agree": 8, "disagree": 0}, "on_each_pair's_order": {"agree": 17, "disagree": 0, "too_close_to_tell": 11}, "mean_difference": 9.38, "mean_absolute_difference_as_percent_of_the_mean_size": 3.9, "mean_absolute_difference_in_changes_between_members_as_percent_of_their_mean_size": 20.9}}}, {"quantity": "the lowest temperature at which the precursor by itself goes on depositing if its carbon can also become graphite with no barrier, in K", "methods_and_checks": ["Our own mean-field simulations of thermal ALD on one face of the film, every 25 °C from 50 to 650 °C, with rate constants from plane-wave DFT: rev-vdW-DF2's structures and vibrations, and each functional's single points. Doses are 10 Pa of the precursor for 2 s and 100 Pa of each co-reactant for 10 s. optB88-vdW is close kin to rev-vdW-DF2, and RPBE has no dispersion, which can give a molecule a false barrier to landing. The model has only the film's own surface and buries free carbon only where a quantity says so, so it can miss the decomposition that ends a real window. It assumes that by-products never return, so that an uphill cycle can run, that a dose of Si or B limits itself, and that just one layer of a compound film can react in a cycle, and mixes freely. It also assumes that H and a co-reactant's own species don't crowd the precursor's, though in DFT's layers they do. Many windows rest on that, so a note gives rev-vdW-DF2's value with shared crowding where it differs. Each cycle has its own list of steps, whose choice can change a carbon-bearing precursor's growth hundreds of times, and decide whether there is any. A full layer can jam, since a step's products need their whole size in it, which can give a false lack of growth. Growth can be very sensitive to those sizes: making one residue 7% smaller cut one cycle's a hundredfold, and giving fragments that differ only in H their own sizes, in place of one, moved some onsets by over 200 K, in several functionals alike. Growth counts as the film's where it's near its composition, the precursor doesn't go on depositing with its residues, and no one foreign solid stays favoured, with over one atom a nm² of its foreign elements on the face, through all the doses (in unlimited growth, the precursor's) of the last cycle, or of most of the last ones where they swing. One usually is after some dose, so a real film may be impure. Growth doesn't count as self-limited where a longer dose of the precursor, or of a co-reactant with Al or Zn, was found to raise the deposit steeply, to several layers. All four functionals put every checked deposition from a halide, a carbonyl or RuO4 too far uphill, by about half of its enthalpy's mean size, so a lack of growth, or etching, may be false even where they agree. This model missed our pass mark against published processes (70% of each outcome right, and temperatures within 50 K, better than guessing their median and 75% in order). So did an earlier version, whose cases guided its changes. It ran at its own doses, on flat faces, and is fitted to no case, but wasn't built blind to any. Growth counted, self-limited or not, at any temperature that the paper tried, unless one foreign solid stayed favoured. The figures are rev-vdW-DF2's. Its new cases are too few for a pass. Of 6 processes that grew the metal, it grew it in 3, but all of those are just old cases with one more dose. In 6 that grew an oxide or a nitride, it grew no metal, but nothing else either. For 7 precursors, its temperatures of decomposition were a mean 219 K from the published ones (42% of the absolute temperature; +162 K with its sign), or 120 K (23%; +40 K) if their carbon can become graphite, against 85 K for guessing their median. Many of the published ones are only upper bounds, and one is disputed. On the old cases, which are no test of the changes, it grew the metal in 19 of the 24 that did (RPBE in 4, and rev-vdW-DF2 in 2 if every adsorbate crowds every other), and wrongly in 3 of the 11 that didn't. It was off by 78 K (16%; +58 K) in 18 lowest reported temperatures of growth, against 47 K for guessing, and by 267 K (50%; +255 K) in 8 of decomposition, or 126 K (24%; +37 K) with graphite, against 86 K. Temperatures outside 50 to 650 °C count as those ends, and without graphite 9 of the 15 precursors didn't decompose below 650 °C. Most of the processes that grew the metal burn the ligands of Ru, Rh or Ir, and none confirms the model's growth from a chloride, or of a silicide or an aluminide. The model also missed our pass mark on published processes for Co, Cu, Ni, Pt, W and four nitrides, with no silicide or aluminide among them. They were listed beforehand, but the model was then changed after runs on closely related cycles, and a few weren't calculated. In rev-vdW-DF2 it grew the metal in 13 of 15 that did (7 if every adsorbate crowds every other, and 4 in RPBE), though two of those were only a Cu precursor's own decomposition. The count stayed at 13 until more of nitrogen's steps were added, which made it 14, but that came after these results had been seen, so the gain is no test. It grew the metal in just 2 of 12 more that had been set aside as poorer tests. It grew a conducting nitride in 2 of 10 that did, and only from 450 °C. Of 28 that gave an oxide, another nitride or nothing, it wrongly grew the conductor in 11 (4 with that crowding), and nothing in 14. With O₂ or O₃ as the only co-reactant, all 12 processes of Co, Cu, Ni and W really gave oxides, but it gave the metal in 7. It was off by a mean 122 K (23% of the absolute temperature; +89 K with its sign) in 11 lowest reported temperatures of growth, most of all on the nitrides, against 79 K for guessing their median. In 11 temperatures of decomposition, many only bounds and none on Cu or Ni, it was off by 264 K (51%; +264 K), or 135 K (26%; +84 K) with graphite, against 66 K. Those figures count as 650 °C the 2 that didn't grow below that, and the 7 that didn't decompose (1 with graphite)."], "members": [{"member": "Ti(C6H6)2", "note": "No temperature can be given in RPBE. Any metal from the precursor by itself grows at this compound face's rates, though it would soon cover the face, so such growth may be false. The precursor's carbon has no sink in the model's main runs, so any that stays shuts the face, and limits the growth by assumption. A lack of deposition by the precursor alone, or a window's upper end, is therefore no sign that it's stable. In the other limit, if its carbon can also become graphite with no barrier, which may be too easy, the precursor alone first goes on depositing at 400 °C in rev-vdW-DF2. Only bare C atoms and chains become graphite, so any other fragments can jam the face, and delay that by over 100 K.", "rev-vdW-DF2": 673.0, "r²SCAN+rVV10": 698.0, "optB88-vdW": 648.0}, {"member": "Ti(CH3)2Cp2", "note": "No temperature can be given in RPBE. With shared crowding, none. The precursor's carbon has no sink in the model's main runs, so any that stays shuts the face, and limits the growth by assumption. A lack of deposition by the precursor alone, or a window's upper end, is therefore no sign that it's stable. In the other limit, if its carbon can also become graphite with no barrier, which may be too easy, the precursor alone first goes on depositing at 500 °C in rev-vdW-DF2. Only bare C atoms and chains become graphite, so any other fragments can jam the face, and delay that by over 100 K.", "rev-vdW-DF2": 773.0, "r²SCAN+rVV10": 798.0, "optB88-vdW": 748.0}, {"member": "Ti(CH3)Cl3", "note": "No temperature can be given in RPBE. With shared crowding, 498 K. The precursor's carbon has no sink in the model's main runs, so any that stays shuts the face, and limits the growth by assumption. A lack of deposition by the precursor alone, or a window's upper end, is therefore no sign that it's stable. In the other limit, if its carbon can also become graphite with no barrier, which may be too easy, the precursor alone first goes on depositing at 200 °C in rev-vdW-DF2. Only bare C atoms and chains become graphite, so any other fragments can jam the face, and delay that by over 100 K. In optB88-vdW the equations couldn't be integrated at some temperatures up to 400 °C, which count as giving no growth. Near or below the simulated amounts of Cl*, DFT's layers rebuild the face or react, so their saturation is unsure, and a real face may go on reacting.", "rev-vdW-DF2": 473.0, "r²SCAN+rVV10": 523.0, "optB88-vdW": 473.0}, {"member": "Ti(CH3CH(CH3)O)4", "note": "No temperature can be given in RPBE. With shared crowding, 498 K. Any metal from the precursor by itself grows at this compound face's rates, though it would soon cover the face, so such growth may be false. The precursor's carbon has no sink in the model's main runs, so any that stays shuts the face, and limits the growth by assumption. A lack of deposition by the precursor alone, or a window's upper end, is therefore no sign that it's stable. In the other limit, if its carbon can also become graphite with no barrier, which may be too easy, the precursor alone first goes on depositing at 200 °C in rev-vdW-DF2. Only bare C atoms and chains become graphite, so any other fragments can jam the face, and delay that by over 100 K.", "rev-vdW-DF2": 473.0, "r²SCAN+rVV10": 523.0, "optB88-vdW": 498.0}, {"member": "Ti(N(CH3)2)2Cl2", "note": "No temperature can be given in RPBE. With shared crowding, 798 K. Any metal from the precursor by itself grows at this compound face's rates, though it would soon cover the face, so such growth may be false. The precursor's carbon has no sink in the model's main runs, so any that stays shuts the face, and limits the growth by assumption. A lack of deposition by the precursor alone, or a window's upper end, is therefore no sign that it's stable. In the other limit, if its carbon can also become graphite with no barrier, which may be too easy, the precursor alone first goes on depositing at 175 °C in rev-vdW-DF2. Only bare C atoms and chains become graphite, so any other fragments can jam the face, and delay that by over 100 K.", "rev-vdW-DF2": 448.0, "r²SCAN+rVV10": 548.0, "optB88-vdW": 523.0}, {"member": "Ti(N(CH3)2)3Cp", "note": "No temperature can be given in RPBE. With shared crowding, none. The precursor's carbon has no sink in the model's main runs, so any that stays shuts the face, and limits the growth by assumption. A lack of deposition by the precursor alone, or a window's upper end, is therefore no sign that it's stable. In the other limit, if its carbon can also become graphite with no barrier, which may be too easy, the precursor alone first goes on depositing at 575 °C in rev-vdW-DF2. Only bare C atoms and chains become graphite, so any other fragments can jam the face, and delay that by over 100 K.", "rev-vdW-DF2": 848.0, "r²SCAN+rVV10": 923.0, "optB88-vdW": 848.0}, {"member": "Ti(N(CH3)2)4", "note": "No temperature can be given in RPBE. With shared crowding, none. The precursor's carbon has no sink in the model's main runs, so any that stays shuts the face, and limits the growth by assumption. A lack of deposition by the precursor alone, or a window's upper end, is therefore no sign that it's stable. In the other limit, if its carbon can also become graphite with no barrier, which may be too easy, the precursor alone first goes on depositing at 600 °C in rev-vdW-DF2. Only bare C atoms and chains become graphite, so any other fragments can jam the face, and delay that by over 100 K.", "rev-vdW-DF2": 873.0, "r²SCAN+rVV10": 923.0, "optB88-vdW": 898.0}, {"member": "TiCpCl3", "note": "No temperature can be given in RPBE. The precursor's carbon has no sink in the model's main runs, so any that stays shuts the face, and limits the growth by assumption. A lack of deposition by the precursor alone, or a window's upper end, is therefore no sign that it's stable. In the other limit, if its carbon can also become graphite with no barrier, which may be too easy, the precursor alone first goes on depositing at 475 °C in rev-vdW-DF2. Only bare C atoms and chains become graphite, so any other fragments can jam the face, and delay that by over 100 K. Near or below the simulated amounts of Cl*, DFT's layers rebuild the face or react, so their saturation is unsure, and a real face may go on reacting.", "rev-vdW-DF2": 748.0, "r²SCAN+rVV10": 623.0, "optB88-vdW": 573.0}], "agreement": {"all methods": {"on_each_member's_sign": {"agree": 8, "disagree": 0}, "on_each_pair's_order": {"agree": 22, "disagree": 1, "too_close_to_tell": 5}}, "r²SCAN+rVV10 against rev-vdW-DF2": {"on_each_member's_sign": {"agree": 8, "disagree": 0}, "on_each_pair's_order": {"agree": 22, "disagree": 1, "too_close_to_tell": 5}, "mean_difference": 31.2, "mean_absolute_difference_as_percent_of_the_mean_size": 9.4, "mean_absolute_difference_in_changes_between_members_as_percent_of_their_mean_size": 32.6}, "optB88-vdW against rev-vdW-DF2": {"on_each_member's_sign": {"agree": 8, "disagree": 0}, "on_each_pair's_order": {"agree": 22, "disagree": 1, "too_close_to_tell": 5}, "mean_difference": -12.5, "mean_absolute_difference_as_percent_of_the_mean_size": 6.6, "mean_absolute_difference_in_changes_between_members_as_percent_of_their_mean_size": 36.9}}}, {"quantity": "the width of the film's window of self-limited growth up to 400 °C, in K (25 for each temperature in it)", "methods_and_checks": ["Our own mean-field simulations of thermal ALD on one face of the film, every 25 °C from 50 to 650 °C, with rate constants from plane-wave DFT: rev-vdW-DF2's structures and vibrations, and each functional's single points. Doses are 10 Pa of the precursor for 2 s and 100 Pa of each co-reactant for 10 s. optB88-vdW is close kin to rev-vdW-DF2, and RPBE has no dispersion, which can give a molecule a false barrier to landing. The model has only the film's own surface and buries free carbon only where a quantity says so, so it can miss the decomposition that ends a real window. It assumes that by-products never return, so that an uphill cycle can run, that a dose of Si or B limits itself, and that just one layer of a compound film can react in a cycle, and mixes freely. It also assumes that H and a co-reactant's own species don't crowd the precursor's, though in DFT's layers they do. Many windows rest on that, so a note gives rev-vdW-DF2's value with shared crowding where it differs. Each cycle has its own list of steps, whose choice can change a carbon-bearing precursor's growth hundreds of times, and decide whether there is any. A full layer can jam, since a step's products need their whole size in it, which can give a false lack of growth. Growth can be very sensitive to those sizes: making one residue 7% smaller cut one cycle's a hundredfold, and giving fragments that differ only in H their own sizes, in place of one, moved some onsets by over 200 K, in several functionals alike. Growth counts as the film's where it's near its composition, the precursor doesn't go on depositing with its residues, and no one foreign solid stays favoured, with over one atom a nm² of its foreign elements on the face, through all the doses (in unlimited growth, the precursor's) of the last cycle, or of most of the last ones where they swing. One usually is after some dose, so a real film may be impure. Growth doesn't count as self-limited where a longer dose of the precursor, or of a co-reactant with Al or Zn, was found to raise the deposit steeply, to several layers. All four functionals put every checked deposition from a halide, a carbonyl or RuO4 too far uphill, by about half of its enthalpy's mean size, so a lack of growth, or etching, may be false even where they agree. This model missed our pass mark against published processes (70% of each outcome right, and temperatures within 50 K, better than guessing their median and 75% in order). So did an earlier version, whose cases guided its changes. It ran at its own doses, on flat faces, and is fitted to no case, but wasn't built blind to any. Growth counted, self-limited or not, at any temperature that the paper tried, unless one foreign solid stayed favoured. The figures are rev-vdW-DF2's. Its new cases are too few for a pass. Of 6 processes that grew the metal, it grew it in 3, but all of those are just old cases with one more dose. In 6 that grew an oxide or a nitride, it grew no metal, but nothing else either. For 7 precursors, its temperatures of decomposition were a mean 219 K from the published ones (42% of the absolute temperature; +162 K with its sign), or 120 K (23%; +40 K) if their carbon can become graphite, against 85 K for guessing their median. Many of the published ones are only upper bounds, and one is disputed. On the old cases, which are no test of the changes, it grew the metal in 19 of the 24 that did (RPBE in 4, and rev-vdW-DF2 in 2 if every adsorbate crowds every other), and wrongly in 3 of the 11 that didn't. It was off by 78 K (16%; +58 K) in 18 lowest reported temperatures of growth, against 47 K for guessing, and by 267 K (50%; +255 K) in 8 of decomposition, or 126 K (24%; +37 K) with graphite, against 86 K. Temperatures outside 50 to 650 °C count as those ends, and without graphite 9 of the 15 precursors didn't decompose below 650 °C. Most of the processes that grew the metal burn the ligands of Ru, Rh or Ir, and none confirms the model's growth from a chloride, or of a silicide or an aluminide. The model also missed our pass mark on published processes for Co, Cu, Ni, Pt, W and four nitrides, with no silicide or aluminide among them. They were listed beforehand, but the model was then changed after runs on closely related cycles, and a few weren't calculated. In rev-vdW-DF2 it grew the metal in 13 of 15 that did (7 if every adsorbate crowds every other, and 4 in RPBE), though two of those were only a Cu precursor's own decomposition. The count stayed at 13 until more of nitrogen's steps were added, which made it 14, but that came after these results had been seen, so the gain is no test. It grew the metal in just 2 of 12 more that had been set aside as poorer tests. It grew a conducting nitride in 2 of 10 that did, and only from 450 °C. Of 28 that gave an oxide, another nitride or nothing, it wrongly grew the conductor in 11 (4 with that crowding), and nothing in 14. With O₂ or O₃ as the only co-reactant, all 12 processes of Co, Cu, Ni and W really gave oxides, but it gave the metal in 7. It was off by a mean 122 K (23% of the absolute temperature; +89 K with its sign) in 11 lowest reported temperatures of growth, most of all on the nitrides, against 79 K for guessing their median. In 11 temperatures of decomposition, many only bounds and none on Cu or Ni, it was off by 264 K (51%; +264 K), or 135 K (26%; +84 K) with graphite, against 66 K. Those figures count as 650 °C the 2 that didn't grow below that, and the 7 that didn't decompose (1 with graphite)."], "members": [{"member": "Ti(C6H6)2", "note": "Any metal from the precursor by itself grows at this compound face's rates, though it would soon cover the face, so such growth may be false. The precursor's carbon has no sink in the model's main runs, so any that stays shuts the face, and limits the growth by assumption. A lack of deposition by the precursor alone, or a window's upper end, is therefore no sign that it's stable. In the other limit, if its carbon can also become graphite with no barrier, which may be too easy, the precursor alone first goes on depositing at 400 °C in rev-vdW-DF2. Only bare C atoms and chains become graphite, so any other fragments can jam the face, and delay that by over 100 K. Up to 400 °C the film is etched as TiCl4 in only some functionals (325 to 400 °C in rev-vdW-DF2; 375 to 400 °C in optB88-vdW), so that may be their error.", "rev-vdW-DF2": 0.0, "r²SCAN+rVV10": 0.0, "optB88-vdW": 0.0, "RPBE": 0.0}, {"member": "Ti(CH3)2Cp2", "note": "The precursor's carbon has no sink in the model's main runs, so any that stays shuts the face, and limits the growth by assumption. A lack of deposition by the precursor alone, or a window's upper end, is therefore no sign that it's stable. In the other limit, if its carbon can also become graphite with no barrier, which may be too easy, the precursor alone first goes on depositing at 500 °C in rev-vdW-DF2. Only bare C atoms and chains become graphite, so any other fragments can jam the face, and delay that by over 100 K. Up to 400 °C the film is etched as TiCl4 in only some functionals (325 to 400 °C in rev-vdW-DF2; 375 to 400 °C in optB88-vdW), so that may be their error.", "rev-vdW-DF2": 0.0, "r²SCAN+rVV10": 0.0, "optB88-vdW": 0.0, "RPBE": 0.0}, {"member": "Ti(CH3)Cl3", "note": "The precursor's carbon has no sink in the model's main runs, so any that stays shuts the face, and limits the growth by assumption. A lack of deposition by the precursor alone, or a window's upper end, is therefore no sign that it's stable. In the other limit, if its carbon can also become graphite with no barrier, which may be too easy, the precursor alone first goes on depositing at 200 °C in rev-vdW-DF2. Only bare C atoms and chains become graphite, so any other fragments can jam the face, and delay that by over 100 K. In optB88-vdW the equations couldn't be integrated at some temperatures up to 400 °C, which count as giving no growth. Near or below the simulated amounts of Cl* and SiCl*, DFT's layers rebuild the face or react, so their saturation is unsure, and a real face may go on reacting.", "rev-vdW-DF2": 0.0, "r²SCAN+rVV10": 0.0, "optB88-vdW": 0.0, "RPBE": 0.0}, {"member": "Ti(CH3CH(CH3)O)4", "note": "Any metal from the precursor by itself grows at this compound face's rates, though it would soon cover the face, so such growth may be false. The precursor's carbon has no sink in the model's main runs, so any that stays shuts the face, and limits the growth by assumption. A lack of deposition by the precursor alone, or a window's upper end, is therefore no sign that it's stable. In the other limit, if its carbon can also become graphite with no barrier, which may be too easy, the precursor alone first goes on depositing at 200 °C in rev-vdW-DF2. Only bare C atoms and chains become graphite, so any other fragments can jam the face, and delay that by over 100 K. Up to 400 °C the film is etched as TiCl4 in only some functionals (325 to 400 °C in rev-vdW-DF2; 375 to 400 °C in optB88-vdW), so that may be their error.", "rev-vdW-DF2": 0.0, "r²SCAN+rVV10": 0.0, "optB88-vdW": 0.0, "RPBE": 0.0}, {"member": "Ti(N(CH3)2)2Cl2", "note": "With shared crowding, 25 K. Any metal from the precursor by itself grows at this compound face's rates, though it would soon cover the face, so such growth may be false. The precursor's carbon has no sink in the model's main runs, so any that stays shuts the face, and limits the growth by assumption. A lack of deposition by the precursor alone, or a window's upper end, is therefore no sign that it's stable. In the other limit, if its carbon can also become graphite with no barrier, which may be too easy, the precursor alone first goes on depositing at 175 °C in rev-vdW-DF2. Only bare C atoms and chains become graphite, so any other fragments can jam the face, and delay that by over 100 K. Up to 400 °C the film is etched as TiCl4 in only some functionals (400 °C in rev-vdW-DF2), so that may be their error.", "rev-vdW-DF2": 0.0, "r²SCAN+rVV10": 0.0, "optB88-vdW": 0.0, "RPBE": 0.0}, {"member": "Ti(N(CH3)2)3Cp", "note": "The precursor's carbon has no sink in the model's main runs, so any that stays shuts the face, and limits the growth by assumption. A lack of deposition by the precursor alone, or a window's upper end, is therefore no sign that it's stable. In the other limit, if its carbon can also become graphite with no barrier, which may be too easy, the precursor alone first goes on depositing at 575 °C in rev-vdW-DF2. Only bare C atoms and chains become graphite, so any other fragments can jam the face, and delay that by over 100 K. Up to 400 °C the film is etched as TiCl4 in only some functionals (325 to 400 °C in rev-vdW-DF2; 375 to 400 °C in optB88-vdW), so that may be their error.", "rev-vdW-DF2": 0.0, "r²SCAN+rVV10": 0.0, "optB88-vdW": 0.0, "RPBE": 0.0}, {"member": "Ti(N(CH3)2)4", "note": "The precursor's carbon has no sink in the model's main runs, so any that stays shuts the face, and limits the growth by assumption. A lack of deposition by the precursor alone, or a window's upper end, is therefore no sign that it's stable. In the other limit, if its carbon can also become graphite with no barrier, which may be too easy, the precursor alone first goes on depositing at 600 °C in rev-vdW-DF2. Only bare C atoms and chains become graphite, so any other fragments can jam the face, and delay that by over 100 K. Up to 400 °C the film is etched as TiCl4 in only some functionals (325 to 400 °C in rev-vdW-DF2; 375 to 400 °C in optB88-vdW), so that may be their error. Near or below the simulated amounts of Cl*, DFT's layers rebuild the face or react, so their saturation is unsure, and a real face may go on reacting.", "rev-vdW-DF2": 0.0, "r²SCAN+rVV10": 0.0, "optB88-vdW": 0.0, "RPBE": 0.0}, {"member": "TiBr4", "note": "Near or below the simulated amounts of Cl*, DFT's layers rebuild the face or react, so their saturation is unsure, and a real face may go on reacting.", "rev-vdW-DF2": 0.0, "r²SCAN+rVV10": 0.0, "optB88-vdW": 0.0, "RPBE": 0.0}, {"member": "TiCl4", "note": "Near or below the simulated amounts of Cl* and SiCl*, DFT's layers rebuild the face or react, so their saturation is unsure, and a real face may go on reacting.", "rev-vdW-DF2": 0.0, "r²SCAN+rVV10": 0.0, "optB88-vdW": 0.0, "RPBE": 0.0}, {"member": "TiCpCl3", "note": "The precursor's carbon has no sink in the model's main runs, so any that stays shuts the face, and limits the growth by assumption. A lack of deposition by the precursor alone, or a window's upper end, is therefore no sign that it's stable. In the other limit, if its carbon can also become graphite with no barrier, which may be too easy, the precursor alone first goes on depositing at 475 °C in rev-vdW-DF2. Only bare C atoms and chains become graphite, so any other fragments can jam the face, and delay that by over 100 K. Near or below the simulated amounts of Cl* and SiCl*, DFT's layers rebuild the face or react, so their saturation is unsure, and a real face may go on reacting.", "rev-vdW-DF2": 0.0, "r²SCAN+rVV10": 0.0, "optB88-vdW": 0.0, "RPBE": 0.0}, {"member": "TiF4", "note": "With shared crowding, 0 K. TiF3 leaves as fast as its vapour pressure in the model allows at 375 to 450 °C in r²SCAN+rVV10; 325 to 350 °C in optB88-vdW. That rate is an upper bound, and the pressure can be several powers of ten off, so any etching, onset or end of growth there is unsure. In rev-vdW-DF2 at 325 to 400 °C a dose converts or removes nearly all of the main solid in the one layer within reach, so with a deeper reach it might go on.", "optB88-vdW": 0.0, "RPBE": 0.0}, {"member": "TiI4", "note": "Near or below the simulated amounts of Cl*, DFT's layers rebuild the face or react, so their saturation is unsure, and a real face may go on reacting.", "rev-vdW-DF2": 0.0, "r²SCAN+rVV10": 0.0, "optB88-vdW": 0.0, "RPBE": 0.0}]}]}